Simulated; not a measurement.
{"formula": "MgPd2Al3", "space_group": "P6/mmm", "property": "orbital make-up of the electronic states", "method": {"name": "r²SCAN, with Löwdin's projections of the states", "program": "our DFT code", "known_error": "In our tests on 61 crystals, our DFT code and VASP agreed within 0.05 eV on a centre and 1 point on a share nine times in ten, but another choice of orbitals often changes a share by 10 to 60% of itself, and typically moves a centre by 0.1 eV, or by 0.3 for an early metal's d and 0.7 for a metal's p."}, "notes": ["Our DFT code projects the states on free atoms' orbitals, made orthogonal by Löwdin's method, and our own script averages over energy, so counts and shares are approximate.", "A shell's centre is the mean energy of the middle 80% of its filled states, over all its element's atoms, and its marks are the means around their 10% and 90% points. Its count includes its share of the bonds, so a formally empty shell has one too.", "Energies are from the Fermi level, and states are counted down to −12 eV, or −17 for Al 3p. A shell may have gaps between its marks, so its centre is a mean and needn't be a level. Weight in a distant band can pull a mark far out, and the centre too.", "Densities of states are of both spins, and are converged to about 5%, except beside narrow peaks and in dips. Those at the Fermi level are averaged over about 0.1 eV, so beside a steep edge they take in its tail.", "The rest of the states lies in shells that aren't named, such as most elements' outer s, or in no orbital, as between the atoms. Most metals' empty p shells aren't projected on, so their neighbours' counts and shares take in part of that weight."], "values": {"filled_shells": {"Pd 4d": {"electrons_per_atom": 9.4, "centre_eV": -4.19, "lower_mark_eV": -5.8, "upper_mark_eV": -2.5}, "Al 3p": {"electrons_per_atom": 2.4, "centre_eV": -3.7, "lower_mark_eV": -7.5, "upper_mark_eV": -0.8}}, "states_at_the_fermi_level_per_eV_per_atom": 0.26, "mean_states_per_eV_per_atom_in_ranges_from_the_fermi_level": {"−1.5 to 0 eV": 0.34, "−0.3 to 0 eV": 0.29, "0 to 0.3 eV": 0.23, "0 to 1.5 eV": 0.27}, "shares_at_the_fermi_level_percent": {"Al 3p": 58, "Pd 4d": 16, "the rest": 27}, "states_at_the_fermi_level_per_eV_per_atom_of_its_element": {"Pd 4d": 0.12, "Al 3p": 0.3}}, "structure": {"cell": {"a": 9.073, "c": 4.239}, "sites": [["Mg", "1a", 0, 0, 0], ["Mg", "2d", "1/3", "2/3", 0.5], ["Pd", "6l", 0.1815, 0.363, 0], ["Al", "3f", 0.5, 0, 0], ["Al", "6k", 0.3093, 0, 0.5]], "relaxed_in": "r²SCAN", "starting_structure": "a guess, made by putting other elements into another crystal's structure, and relaxing or resizing it with learned potentials"}, "ground_state": {"method": "r²SCAN", "program": "our DFT code", "energy_above_hull_meV_per_atom": 55, "magnetic_order": "none"}, "notes_on_the_results": {"notes": ["Within 1.5 eV of the Fermi level the density of states, per eV and atom and averaged over about 0.1 eV, is highest (0.49) at −1.35 eV. Within 1.5 eV of the Fermi level it is lowest (0.22) at +0.15 eV."]}, "run_times": {"this_property": ["Our DFT code, r²SCAN single point with density of states (18 atoms, 225 k-points, 1,296-point k-mesh for the density of states): 42 s on 16 vCPUs (Intel Xeon)."]}}